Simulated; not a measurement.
{"series": "Core-level shifts of the host's atoms around a guest on a site of Al next to C on a site of O in α-Al₂O₃", "what_changes": "the guest and the charge, and with them at times the shape or the kind of site", "about": "These values are gathered from the members' own records, and the series may have further members that aren't given here. A pair of members is compared in the methods that have both. The methods disagree on it if two put it in opposite orders, each by more than any stated margin, and it's otherwise too close to tell if one is within that margin. Signs are counted likewise. A percentage is null where the mean size is within the margin. Agreement between methods doesn't show that they're right.", "quantities": [{"quantity": "the O 1s shift of any O that is bonded to H, or else of the defect's own O, or else of the one whose bonds it changes most, or if our count of bonds finds none, of the one within 5.5 Å that has the largest initial-state shift, against its own site in the perfect crystal (or, if it's on none, the mean of the sites), in eV", "methods_and_checks": ["Each is a ΔSCF shift in VASP, with a whole core hole, on r²SCAN's structure in a cell of 190 sites, and is positive for a higher binding energy. A small v is a vacancy. This method missed its lab check: r²SCAN's shifts of hosts' atoms were a mean 56% off those measured for the same bonds at surfaces, at interfaces and in films, mostly too large at charged defects and too small at neutral ones, and its shifts of guests were 89% off. That of Si–H in silicon had the wrong sign, and no metal's line was checked."], "members": [{"member": "C_Al–C_O(+3)", "note": "The O is on or near a site of its own, 1.4 Å from the nearest part of the defect, and has 1 C at 1.38 Å and 2 Al at 1.91 to 2.12 Å.", "r²SCAN": 2.65, "HSE06": 2.66, "PBEsol": 2.58}, {"member": "C_Al–C_O(-1)", "note": "The O is on or near a site of its own, 1.5 Å from the nearest part of the defect, and has 1 C at 1.46 Å and 3 Al at 1.98 to 2.09 Å. Another O's initial-state shift in r²SCAN is the other way, -1.81 eV against this one's +1.22.", "r²SCAN": 0.77, "HSE06": 0.81, "PBEsol": 0.75}], "agreement": {"margin": 0.1, "all methods": {"on_each_member's_sign": {"agree": 2, "disagree": 0}, "on_each_pair's_order": {"agree": 1, "disagree": 0}}, "HSE06 against r²SCAN": {"on_each_member's_sign": {"agree": 2, "disagree": 0}, "on_each_pair's_order": {"agree": 1, "disagree": 0}, "mean_difference": 0.025, "mean_absolute_difference_as_percent_of_the_mean_size": 1.5, "mean_absolute_difference_in_changes_between_members_as_percent_of_their_mean_size": 1.6}, "PBEsol against r²SCAN": {"on_each_member's_sign": {"agree": 2, "disagree": 0}, "on_each_pair's_order": {"agree": 1, "disagree": 0}, "mean_difference": -0.045, "mean_absolute_difference_as_percent_of_the_mean_size": 2.6, "mean_absolute_difference_in_changes_between_members_as_percent_of_their_mean_size": 2.7}}}]}